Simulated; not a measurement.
{"material": "P4₂/mnm CrO₂(100) on Fm-3m BaS(100)", "family": "metals on semiconductors and insulators", "design": {"substrate": "BaS", "film": "CrO2", "fit": 1}, "method": "One abrupt interface between two stoichiometric slabs in vacuum, at 0 K, with the film strained to the substrate. Indices are on the axes of each space group's standard setting. Each crystal was relaxed beforehand in r²SCAN+rVV10 in VASP. The learned potential PET-MAD ranked its faces and endings, and with D3 chose the arrangement, and but for magnetic metals and some other magnets set the film's thinning and inner displacements and each slab's far face, which DFT holds as they are. r²SCAN+rVV10 in our DFT code (PAW, 480 eV, dipole correction) relaxed up to 6 Å on each side of the interface, and the same atoms of each slab alone, for up to three pairs of endings. The values are those of the pair with the highest work of separation less the cost of its two cuts, which is the potential's less what the bare slabs gain in DFT. Band edges are those of the unstrained bulk crystals in HSE06, plus any spin–orbit shift from r²SCAN in VASP, lined up by the atoms' potentials in each slab's middle, and followed to the interface along any field there.", "check_against_measurements": {"summary": "The barriers were compared with published measurements on 249 pairs, whatever face was measured and with a pair's two barriers related by its measured gap, and were 0.45 eV off for electrons and 0.53 for holes (root mean square), with the largest misses on wide gaps. Their differences between two substrates under one metal beat predicting none, though for electrons only narrowly without the gaps of over 5 eV, but those between two metals on one substrate didn't: they were 0.44 eV off against 0.38, though 70% of those measured at 0.2 eV or more had the right sign. The works were compared with those of 62 pairs, mostly from liquid drops on ceramics or glass and then raised by 28% (the median by which the solid metals' calculated surface energies exceed their liquids' measured surface tensions), and were 0.76 J/m² too high on average, most of all on nitrides, SiC and diamond, and their differences were worse than predicting none (1.04 against 0.54 J/m²). The dipole is unchecked. Where two metals' barriers were calculated to differ by 0.65 eV or more, the measured difference was typically a third of that, so a ranking of metals is the calculation's, and may not hold in real contacts. The 25 electron barriers that were calculated at 0.6 eV or less, with 1.5 eV or more for holes, were 0.5 eV too low on average. About a fifth of the library was added after this comparison: most of its magnets, ordered alloys and semimetals, every crystal of over 24 atoms, and those with Pr, Nd or a noble gas. Eleven electron barriers with those metals, seven of them Cr's, were then 0.77 eV off, or 0.43 without Cr on BN, which was 2.2 eV too low. Three more were stopped unfinished.", "properties": {"electron barrier": {"bar": "missed, with an error in a change of substrate of 0.63 eV, against a bar of 0.40 and 1.31 for predicting no change", "least_change_taken_as_resolved": "0.65 eV"}, "hole barrier": {"bar": "missed, with an error in a change of substrate of 0.80 eV, against a bar of 0.40 and 1.71 for predicting no change", "least_change_taken_as_resolved": "0.8 eV"}}, "failed": {"a barrier's change between two metals on one substrate": "an error of 0.44 eV, against a bar of 0.40 and 0.38 for predicting no change", "work of separation": "an error in a change of 1.04 J/m², against a bar of 0.45 and 0.54 for predicting no change"}}, "known_limit": "Against measurements of liquid metals on crystals with a gap, this method's works of separation did worse than predicting no change. They are those of ideal, clean faces, and can be many times the measured ones, above all on diamond, SiC and nitrides. Our DFT code often warns that a k-mesh, which is shifted off Γ, lacks the crystal's symmetry. For 107 bulk crystals with that warning, the HSE06 gaps were within 0.1 eV of VASP's. Its effect on the slabs is untested.", "warnings": ["r²SCAN often makes a magnetic metal's moments too large, as it may CrO₂'s.", "Nothing tests how far the two crystals would react in time, or whether this interface could be grown. Other faces, endings or oxygen contents can give very different values."], "caution": "Some of these results are doubtful; see the notes after them.", "substrate": {"formula": "BaS", "space_group": "Fm-3m", "lattice_lengths_A": [6.388, 6.388, 6.388], "face": "(100)", "cells_in_the_ending": 1, "outer_planes_before_relaxing": "BaS, BaS at 3.2 Å", "on_the_relaxed_bare_face": "each element's outermost atom lies at a depth of 0.0 Å for Ba and 0.0 Å for S", "hse06_gap_eV": 3.07, "r2scan_rvv10_gap_without_spin_orbit_coupling_eV": 2.5, "spin_orbit_coupling_included": true, "bare_ionisation_energy_eV": 4.93, "bare_electron_affinity_eV": 1.86}, "film": {"formula": "CrO2", "space_group": "P4_2/mnm", "lattice_lengths_A": [4.406, 4.406, 2.914], "face": "(100)", "cells_in_the_ending": 1, "outer_planes_before_relaxing": "O, Cr at 0.9 Å, O at 1.7 Å, O at 2.2 Å", "on_the_relaxed_bare_face": "each element's outermost atom lies at a depth of 0.0 Å for O and 0.9 Å for Cr", "note": "The lattice lengths are the unstrained crystal's, and the bare levels the strained film's.", "bare_work_function_eV": 6.45}, "fit": "3 cells of CrO₂(100) on 2 of BaS(100), with [010] along [011], in 40.8 Å² and 78 atoms; the film is strained by +3.3% and +2.5% in the plane and −3.2% along its normal", "values": {"electron_barrier_eV": 2.73, "hole_barrier_eV": 0.34, "work_of_separation_J_per_m2": 0.8, "shortest_distance_across_A": 2.56, "interface_dipole_eV": 1.85}, "standard_errors": {}, "definitions": {"electron_barrier_eV": "The substrate's conduction edge less the Fermi level.", "hole_barrier_eV": "The Fermi level less the substrate's valence edge.", "work_of_separation_J_per_m2": "The energy to part the interface into two relaxed slabs, with the film still strained.", "shortest_distance_across_A": "The shortest distance between an atom of the substrate and one of the film.", "interface_dipole_eV": "How far joining raises the film's levels against the substrate's, from where a common vacuum level puts them."}, "search": ["the learned potential PET-MAD, with D3's dispersion, relaxed 32 placings, and has a work of separation of 0.94 J/m² for this one", "BaS ends, before relaxing and in one cell of its face, in BaS, BaS at 3.2 Å", "CrO₂ ends, before relaxing and in one cell of its face, in O, Cr at 0.9 Å, O at 1.7 Å, O at 2.2 Å", "the potential has no spin, and was given V in place of Cr", "in the search, magnetic CrO₂ kept its bulk's structure throughout"], "other_endings": [], "bonding": "shortest distance across 2.56 Å (O–Ba, the film's atom first); contacts within 1.17 times their covalent radii and 0.7 Å of both atoms' shortest: O–Ba 7.4 per nm² at 2.56–2.79 Å", "magnetism": ["bulk CrO₂ is ferromagnetic, with 2.3 µB on Cr and 2.0 µB for each formula unit, which came lowest from 7 collinear starts in VASP's r²SCAN before it was relaxed, by 91 meV for each magnetic atom; longer and non-collinear orders weren't tried, and the real crystal's may differ", "in our DFT code's spheres, which differ from VASP's, its magnetic atoms nearest the interface have 1.2 to 2.0 µB on Cr, against 1.6 to 1.7 µB on Cr at the bare face; inside the slab they have 1.9 µB on Cr", "with spins started as in the bulk, the joined cell has 36.1 µB, and its parts 36.0"], "moments_of_the_structures_atoms_bohr_magnetons": [-0.0, -0.0, -0.0, -0.0, -0.0, -0.0, -0.0, -0.01, -0.0, -0.02, -0.0, -0.19, -0.0, -0.0, -0.0, -0.0, -0.0, -0.0, -0.0, -0.01, -0.0, -0.02, -0.0, -0.2, -0.38, 2.0, -0.1, -0.11, 1.87, -0.14, -0.14, 1.88, -0.13, -0.12, 1.89, -0.13, -0.11, 1.89, -0.1, -0.09, 2.05, -0.11, -0.38, 2.0, -0.11, -0.11, 1.87, -0.14, -0.14, 1.87, -0.13, -0.12, 1.89, -0.13, -0.12, 1.97, -0.08, -0.09, 1.69, -0.11, -0.38, 2.0, -0.1, -0.11, 1.87, -0.14, -0.14, 1.88, -0.12, -0.12, 1.88, -0.13, -0.12, 1.93, -0.07, -0.08, 1.25, -0.11], "structure": {"cell_A": [[4.517, 0.0, 0.0], [0.0, 9.034, 0.0], [0.0, 0.0, 44.8]], "symbols": "Ba S Ba S Ba S Ba S Ba S Ba S Ba S Ba S Ba S Ba S Ba S Ba S O Cr O O Cr O O Cr O O Cr O O Cr O O Cr O O Cr O O Cr O O Cr O O Cr O O Cr O O Cr O O Cr O O Cr O O Cr O O Cr O O Cr O O Cr O", "substrate_atoms": 24, "positions_from_the_learned_potential_A": [[2.26, 2.26, 7.04], [0.0, 0.0, 7.04], [0.0, 0.0, 10.18], [2.26, 2.26, 10.17], [2.26, 2.26, 13.39], [0.0, 0.0, 13.39], [0.0, 0.0, 16.58], [2.26, 2.26, 16.58], [2.26, 2.25, 19.83], [0.0, 0.0, 19.77], [4.5, 0.0, 23.08], [2.28, 2.28, 22.95], [2.26, 6.78, 7.04], [0.0, 4.52, 7.04], [0.0, 4.52, 10.18], [2.26, 6.78, 10.17], [2.26, 6.78, 13.39], [-0.0, 4.52, 13.39], [-0.0, 4.52, 16.58], [2.26, 6.78, 16.58], [2.26, 6.78, 19.83], [4.52, 4.52, 19.7], [4.47, 4.52, 22.92], [2.27, 6.76, 22.96], [2.71, 3.02, 37.76], [3.6, 4.53, 36.92], [4.49, 3.02, 36.08], [2.23, 4.53, 35.63], [1.34, 3.02, 34.79], [0.45, 4.53, 33.95], [2.71, 3.02, 33.5], [3.6, 4.53, 32.66], [4.49, 3.02, 31.81], [2.23, 4.53, 31.36], [1.34, 3.02, 30.52], [0.45, 4.53, 29.68], [2.71, 3.02, 29.23], [3.6, 4.53, 28.39], [4.49, 3.02, 27.55], [2.23, 4.53, 27.1], [1.34, 3.02, 26.26], [0.45, 4.53, 25.42], [2.71, 6.03, 37.76], [3.6, 7.54, 36.92], [4.49, 6.03, 36.08], [2.23, 7.54, 35.63], [1.34, 6.03, 34.79], [0.45, 7.54, 33.95], [2.71, 6.03, 33.5], [3.6, 7.54, 32.66], [4.49, 6.03, 31.81], [2.23, 7.54, 31.36], [1.34, 6.03, 30.52], [0.45, 7.54, 29.68], [2.71, 6.03, 29.23], [3.6, 7.54, 28.39], [4.49, 6.03, 27.55], [2.23, 7.54, 27.1], [1.34, 6.03, 26.26], [0.45, 7.54, 25.42], [2.71, 0.01, 37.76], [3.6, 1.52, 36.92], [4.49, 0.01, 36.08], [2.23, 1.52, 35.63], [1.34, 0.01, 34.79], [0.45, 1.52, 33.95], [2.71, 0.01, 33.5], [3.6, 1.52, 32.66], [4.49, 0.01, 31.81], [2.23, 1.52, 31.36], [1.34, 0.01, 30.52], [0.45, 1.52, 29.68], [2.71, 0.01, 29.23], [3.6, 1.52, 28.39], [4.49, 0.01, 27.55], [2.23, 1.52, 27.1], [1.34, 0.01, 26.26], [0.45, 1.52, 25.42]], "relaxed_positions_A": [[2.26, 2.26, 7.04], [0.0, 0.0, 7.04], [0.0, 0.0, 10.18], [2.26, 2.26, 10.17], [2.26, 2.26, 13.39], [0.0, 0.0, 13.39], [0.0, 0.0, 16.58], [2.26, 2.26, 16.58], [2.27, 2.26, 19.8], [0.01, 0.02, 19.8], [4.55, 0.01, 23.15], [2.32, 2.32, 22.94], [2.26, 6.78, 7.04], [0.0, 4.52, 7.04], [0.0, 4.52, 10.18], [2.26, 6.78, 10.17], [2.26, 6.78, 13.39], [0.0, 4.52, 13.39], [0.0, 4.52, 16.58], [2.26, 6.78, 16.58], [2.27, 6.8, 19.77], [4.53, 4.53, 19.75], [4.52, 4.56, 22.97], [2.31, 6.79, 22.86], [2.66, 2.95, 37.85], [3.55, 4.45, 37.01], [4.44, 2.95, 36.17], [2.19, 4.45, 35.72], [1.29, 2.95, 34.87], [0.4, 4.45, 34.03], [2.66, 2.95, 33.58], [3.55, 4.45, 32.74], [4.44, 2.95, 31.9], [2.19, 4.45, 31.45], [1.3, 2.95, 30.63], [0.45, 4.45, 29.76], [2.7, 2.95, 29.31], [3.59, 4.44, 28.49], [4.47, 2.94, 27.59], [2.27, 4.46, 27.15], [1.31, 2.93, 26.38], [0.73, 4.54, 25.43], [2.66, 5.96, 37.85], [3.55, 7.46, 37.01], [4.44, 5.96, 36.17], [2.19, 7.46, 35.72], [1.29, 5.96, 34.87], [0.4, 7.46, 34.03], [2.66, 5.96, 33.58], [3.55, 7.46, 32.74], [4.44, 5.96, 31.9], [2.19, 7.46, 31.45], [1.3, 5.96, 30.62], [0.43, 7.46, 29.77], [2.7, 5.95, 29.31], [3.54, 7.45, 28.54], [4.48, 5.97, 27.62], [2.3, 7.46, 27.07], [1.24, 5.98, 26.42], [0.59, 7.59, 25.46], [2.66, -0.07, 37.85], [3.55, 1.44, 37.01], [4.44, -0.07, 36.17], [2.19, 1.44, 35.72], [1.29, -0.07, 34.87], [0.4, 1.44, 34.03], [2.66, -0.07, 33.58], [3.55, 1.44, 32.74], [4.44, -0.07, 31.9], [2.19, 1.44, 31.45], [1.3, -0.06, 30.62], [0.44, 1.45, 29.77], [2.69, -0.06, 29.32], [3.56, 1.46, 28.51], [4.47, -0.07, 27.68], [2.29, 1.41, 27.11], [1.15, -0.08, 26.46], [0.64, 1.28, 25.46]], "largest_force_eV_per_A": 0.045}, "notes_on_the_results": {"warnings": ["The slab of BaS carries a field, by which its levels are put 0.15 eV higher at the interface than in its middle. The values are less sure for that."]}, "run_times": ["structure search with the learned potential PET-MAD and D3 (78 atoms): 99 s on 16 vCPUs (AMD EPYC).", "r²SCAN+rVV10 potentials and edges of a bulk crystal in our DFT code (2 atoms): 5 s on 16 vCPUs (AMD EPYC).", "HSE06 band edges of a bulk crystal in our DFT code (2 atoms): 8 s on 16 vCPUs (AMD EPYC).", "r²SCAN+rVV10 relaxation of a slab in our DFT code, 3 runs (24 to 78 atoms): 22 to 1,520 s each on 16 vCPUs (AMD EPYC).", "r²SCAN+rVV10 single point of a slab in our DFT code, 3 runs (24 to 78 atoms): 27 to 606 s each on 16 vCPUs (AMD EPYC, Intel Xeon)."]}